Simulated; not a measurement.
{"material": "F-43m GaAs(110) on F-43m AlAs(110)", "family": "junctions of semiconductors and insulators", "design": {"substrate": "AlAs", "film": "GaAs", "fit": 1}, "method": "One abrupt interface between two stoichiometric slabs in vacuum, at 0 K, with the film strained to the substrate. Indices are on the axes of each space group's standard setting. Each crystal was relaxed beforehand in r²SCAN+rVV10 in VASP. The learned potential PET-MAD ranked its faces and endings, and with D3 chose the arrangement, and but for magnetic metals and some other magnets set the film's thinning and inner displacements and each slab's far face, which DFT holds as they are. r²SCAN+rVV10 in our DFT code (PAW, 480 eV, dipole correction) relaxed up to 6 Å on each side of the interface, and the same atoms of each slab alone, for up to three pairs of endings. The values are those of the pair with the highest work of separation less the cost of its two cuts, which is the potential's less what the bare slabs gain in DFT. Band edges are those of the unstrained bulk crystals in HSE06, plus any spin–orbit shift from r²SCAN in VASP, lined up by the atoms' potentials in each slab's middle, and followed to the interface along any field there.", "check_against_measurements": {"summary": "The valence offsets were compared with published measurements on 103 pairs, whatever face was measured, and the conduction offsets on 40, many of them derived from measured gaps. They were 0.91 and 0.93 eV off (root mean square). Half of the valence offsets were within 0.38 eV, but 19 missed by over 1 eV, and the worst by 3.9 eV. Sorted afterwards, those with a face that is said to be made neutral by a partly filled plane, or with a warning of a field, did no better than predicting no change, and those with a gap of over 6 eV were about 1.2 eV off. The work and the dipole are unchecked. About a fifth of the library was added after this comparison: most of its magnets, ordered alloys and semimetals, every crystal of over 24 atoms, and those with Pr, Nd or a noble gas.", "properties": {"valence offset": {"bar": "missed, with a mean error in a change of 0.92 eV, against a bar of 0.35 and 1.76 for predicting no change", "least_change_taken_as_resolved": "0.95 eV"}, "conduction offset": {"bar": "missed, with a mean error in a change of 0.70 eV, against a bar of 0.35 and 1.42 for predicting no change", "least_change_taken_as_resolved": "0.95 eV"}}}, "known_limit": "Our DFT code often warns that a k-mesh, which is shifted off Γ, lacks the crystal's symmetry. For 107 bulk crystals with that warning, the HSE06 gaps were within 0.1 eV of VASP's. Its effect on the slabs is untested.", "warnings": ["Nothing tests how far the two crystals would react in time, or whether this interface could be grown. Other faces, endings or oxygen contents can give very different values."], "substrate": {"formula": "AlAs", "space_group": "F-43m", "lattice_lengths_A": [5.667, 5.667, 5.667], "face": "(110)", "cells_in_the_ending": 1, "outer_planes_before_relaxing": "AlAs, AlAs at 2.0 Å", "on_the_relaxed_bare_face": "each element's outermost atom lies at a depth of 0.0 Å for As and 0.7 Å for Al", "hse06_gap_eV": 1.98, "r2scan_rvv10_gap_without_spin_orbit_coupling_eV": 1.76, "spin_orbit_coupling_included": true, "bare_ionisation_energy_eV": 5.74, "bare_electron_affinity_eV": 3.76}, "film": {"formula": "GaAs", "space_group": "F-43m", "lattice_lengths_A": [5.65, 5.65, 5.65], "face": "(110)", "cells_in_the_ending": 1, "outer_planes_before_relaxing": "GaAs, GaAs at 2.0 Å", "on_the_relaxed_bare_face": "each element's outermost atom lies at a depth of 0.0 Å for As and 0.7 Å for Ga", "note": "The lattice lengths are the unstrained crystal's, and the bare levels the strained film's.", "hse06_gap_eV": 1.31, "r2scan_rvv10_gap_without_spin_orbit_coupling_eV": 1.02, "spin_orbit_coupling_included": true, "bare_ionisation_energy_eV": 5.17, "bare_electron_affinity_eV": 3.87}, "fit": "1 cell of GaAs(110) on 1 of AlAs(110), with [1-10] along [1-10], in 22.7 Å² and 42 atoms; the film is strained by +0.3% and +0.3% in the plane and +0.0% along its normal", "values": {"valence_offset_eV": 0.65, "conduction_offset_eV": -0.03, "work_of_separation_J_per_m2": 1.83, "shortest_distance_across_A": 2.45, "interface_dipole_eV": 0.08, "alignment": "between types I and II, as the two conduction edges are nearly level"}, "standard_errors": {}, "definitions": {"valence_offset_eV": "The film's valence edge less the substrate's.", "conduction_offset_eV": "The film's conduction edge less the substrate's.", "work_of_separation_J_per_m2": "The energy to part the interface into two relaxed slabs, with the film still strained.", "shortest_distance_across_A": "The shortest distance between an atom of the substrate and one of the film.", "interface_dipole_eV": "How far joining raises the film's levels against the substrate's, from where a common vacuum level puts them."}, "search": ["the learned potential PET-MAD, with D3's dispersion, relaxed 32 placings, and has a work of separation of 1.78 J/m² for this one", "AlAs ends, before relaxing and in one cell of its face, in AlAs, AlAs at 2.0 Å", "GaAs ends, before relaxing and in one cell of its face, in GaAs, GaAs at 2.0 Å"], "other_endings": [], "bonding": "shortest distance across 2.45 Å (As–Al, the film's atom first); contacts within 1.17 times their covalent radii and 0.7 Å of both atoms' shortest: As–Al 4.4 per nm² at 2.45 Å, Ga–As 4.4 per nm² at 2.45 Å", "structure": {"cell_A": [[4.007, 0.0, 0.0], [0.0, 5.667, 0.0], [0.0, 0.0, 53.76]], "symbols": "Al As Al As Al As Al As Al As Al As Al As Al As Al As Ga As Ga As Ga As Ga As Ga As Ga As Ga As Ga As Ga As Ga As Ga As Ga As", "substrate_atoms": 18, "positions_from_the_learned_potential_A": [[4.0, 5.24, 7.37], [2.0, 4.08, 6.69], [2.0, 2.85, 8.81], [4.01, 1.43, 8.92], [0.0, 5.65, 10.92], [2.0, 4.22, 10.88], [2.0, 2.83, 12.91], [0.0, 1.42, 12.91], [0.0, 0.0, 14.91], [2.0, 4.25, 14.91], [2.0, 2.83, 16.91], [0.0, 1.42, 16.91], [0.0, 5.67, 18.91], [2.01, 4.25, 18.91], [2.01, 2.83, 20.91], [0.0, 1.42, 20.91], [0.01, 5.67, 22.9], [2.01, 4.26, 22.9], [0.01, 5.28, 46.4], [2.02, 4.09, 47.07], [2.02, 2.86, 44.93], [0.02, 1.45, 44.83], [0.02, 0.0, 42.83], [2.02, 4.25, 42.86], [2.02, 2.85, 40.85], [0.02, 1.44, 40.85], [0.02, 0.02, 38.86], [2.02, 4.27, 38.86], [2.02, 2.85, 36.86], [0.02, 1.44, 36.86], [0.02, 0.02, 34.86], [2.02, 4.27, 34.86], [2.02, 2.85, 32.87], [0.02, 1.44, 32.87], [0.02, 0.02, 30.87], [2.02, 4.27, 30.87], [2.02, 2.85, 28.88], [0.01, 1.44, 28.88], [0.01, 0.02, 26.89], [2.01, 4.27, 26.89], [2.01, 2.84, 24.9], [0.01, 1.43, 24.89]], "relaxed_positions_A": [[4.0, 5.24, 7.37], [2.0, 4.08, 6.69], [2.0, 2.85, 8.81], [4.01, 1.43, 8.92], [0.0, 5.65, 10.92], [2.0, 4.22, 10.88], [2.0, 2.83, 12.91], [0.0, 1.42, 12.91], [0.0, 0.0, 14.91], [2.0, 4.25, 14.91], [2.0, 2.83, 16.91], [0.0, 1.42, 16.91], [0.0, 5.67, 18.91], [2.01, 4.25, 18.91], [2.01, 2.83, 20.91], [0.0, 1.42, 20.91], [0.01, 5.67, 22.9], [2.01, 4.26, 22.9], [0.01, 5.28, 46.4], [2.02, 4.09, 47.07], [2.02, 2.86, 44.93], [0.02, 1.45, 44.83], [0.02, 0.0, 42.83], [2.02, 4.25, 42.86], [2.02, 2.85, 40.85], [0.02, 1.44, 40.85], [0.02, 0.02, 38.86], [2.02, 4.27, 38.86], [2.02, 2.85, 36.86], [0.02, 1.44, 36.86], [0.02, 0.02, 34.86], [2.02, 4.27, 34.86], [2.02, 2.85, 32.87], [0.02, 1.44, 32.87], [0.02, 0.02, 30.87], [2.02, 4.27, 30.87], [2.02, 2.85, 28.88], [0.01, 1.44, 28.88], [0.01, 0.02, 26.89], [2.01, 4.27, 26.89], [2.01, 2.84, 24.9], [0.01, 1.43, 24.89]], "largest_force_eV_per_A": 0.052}, "run_times": ["structure search with the learned potential PET-MAD and D3 (42 atoms): 70 s on 16 vCPUs (Intel Xeon).", "r²SCAN+rVV10 potentials and edges of a bulk crystal in our DFT code, 2 runs (2 atoms): 4 to 9 s each on 16 vCPUs (AMD EPYC, Intel Xeon).", "HSE06 band edges of a bulk crystal in our DFT code, 2 runs (2 atoms): 6 to 11 s each on 16 vCPUs (AMD EPYC, Intel Xeon).", "r²SCAN+rVV10 relaxation of a slab in our DFT code, 3 runs (18 to 42 atoms): 19 to 37 s each on 16 vCPUs (AMD EPYC).", "r²SCAN+rVV10 single point of a slab in our DFT code, 3 runs (18 to 42 atoms): 9 to 35 s each on 16 vCPUs (AMD EPYC)."]}